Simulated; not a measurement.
{"series": "Adsorption of compounds of Mo on hydroxylated monoclinic HfO₂(-111), with 2.3 terminal OH and 2.3 bridging OH per nm², beyond DFT", "what_changes": "the ligands", "about": "These values are gathered from the members' own records, and the series may have further members that aren't given here. A pair of members is compared in the methods that have both. The methods disagree on it if two put it in opposite orders, each by more than any stated margin, and it's otherwise too close to tell if one is within that margin. Signs are counted likewise. A percentage is null where the mean size is within the margin. Agreement between methods doesn't show that they're right.", "quantities": [{"quantity": "adsorption energy, in eV", "methods_and_checks": ["Plane-wave PAW DFT, with one adsorbate in a periodic slab's cell. A learned potential proposed the poses, r²SCAN+rVV10 relaxed the best, and the other functionals took its lowest structure, which they relaxed again on metals and left as it was elsewhere, so another form may be lower in them. Each value is for the lowest structure found in which the adsorbate stays whole, counted from the clean slab and the free adsorbate, and is negative for binding. A member that reacted in every start, or in effect in its lowest structure, is missing. Reactions weren't searched for and no barrier was calculated, so a member with no remark on a lower product may be only metastable too. Members can also differ in their cell, as each one's coverage shows, and unlike surfaces in their slab's thickness and in how fully they're ended. The methods beyond DFT are single points on r²SCAN+rVV10's structures. The RPA takes the whole slab and PBEsol's orbitals, and rSE adds renormalised single excitations. A CCSD(T)-corrected value is RPA+rSE's on the slab, or failing that r²SCAN+rVV10's, plus CCSD(T)'s difference from it on a capped cluster."], "members": [{"member": "MoO2Cl2", "note": "0.8 per nm²; O bonded to the surface's Hf at 2.17 Å; in r²SCAN+rVV10 its class is unchecked against measurements; in RPA+rSE its class is unchecked against measurements", "RPA+rSE": -2.51, "RPA": -2.16, "r²SCAN+rVV10": -2.41, "rev-vdW-DF2": -1.9, "RPBE-D3": -1.52, "HSE06-D3": -2.44, "ωB97M-V": -2.41}, {"member": "MoOCl4", "note": "0.8 per nm²; Mo bonded to the surface's O at 1.83 Å, with 1 Mo–Cl bond much stretched, with 1 O–H bond of the slab opened; in r²SCAN+rVV10 its class is unchecked against measurements; its own record has a doubt; in RPA+rSE its class is unchecked against measurements", "RPA+rSE": -2.69, "RPA": -2.42, "r²SCAN+rVV10": -2.59, "rev-vdW-DF2": -2.14, "RPBE-D3": -2.2, "HSE06-D3": -2.84, "ωB97M-V": -2.72}, {"member": "MoF6", "note": "0.8 per nm²; Mo bonded to the surface's O at 1.95 Å, hydrogen-bonded, with 1 Mo–F bond much stretched; in r²SCAN+rVV10 its class is unchecked against measurements; its own record has a doubt; in RPA+rSE its class is unchecked against measurements", "RPA+rSE": -2.44, "RPA": -2.47, "r²SCAN+rVV10": -2.8, "rev-vdW-DF2": -2.04, "RPBE-D3": -1.39, "HSE06-D3": -2.52, "ωB97M-V": -2.71}, {"member": "Mo(CO)6", "note": "0.8 per nm²; O bonded to the surface's Hf at 2.22 Å, hydrogen-bonded, with 1 O–H bond of the slab opened; in r²SCAN+rVV10 its class is unchecked against measurements; in RPA+rSE its class is unchecked against measurements", "RPA+rSE": -1.01, "RPA": -0.68, "r²SCAN+rVV10": -1.2, "rev-vdW-DF2": -0.75, "RPBE-D3": -0.38, "HSE06-D3": -1.21, "ωB97M-V": -0.97}], "agreement": {"margin": 0.05, "all methods": {"on_each_member's_sign": {"agree": 4, "disagree": 0}, "on_each_pair's_order": {"agree": 4, "disagree": 2}}, "RPA against RPA+rSE": {"on_each_member's_sign": {"agree": 4, "disagree": 0}, "on_each_pair's_order": {"agree": 4, "disagree": 1, "too_close_to_tell": 1}, "mean_difference": 0.23, "mean_absolute_difference_as_percent_of_the_mean_size": 11.3, "mean_absolute_difference_in_changes_between_members_as_percent_of_their_mean_size": 23.5}, "r²SCAN+rVV10 against RPA+rSE": {"on_each_member's_sign": {"agree": 4, "disagree": 0}, "on_each_pair's_order": {"agree": 4, "disagree": 2}, "mean_difference": -0.0875, "mean_absolute_difference_as_percent_of_the_mean_size": 8.7, "mean_absolute_difference_in_changes_between_members_as_percent_of_their_mean_size": 32.7}, "rev-vdW-DF2 against RPA+rSE": {"on_each_member's_sign": {"agree": 4, "disagree": 0}, "on_each_pair's_order": {"agree": 5, "disagree": 1}, "mean_difference": 0.455, "mean_absolute_difference_as_percent_of_the_mean_size": 21.0, "mean_absolute_difference_in_changes_between_members_as_percent_of_their_mean_size": 23.5}, "RPBE-D3 against RPA+rSE": {"on_each_member's_sign": {"agree": 4, "disagree": 0}, "on_each_pair's_order": {"agree": 6, "disagree": 0}, "mean_difference": 0.79, "mean_absolute_difference_as_percent_of_the_mean_size": 36.5, "mean_absolute_difference_in_changes_between_members_as_percent_of_their_mean_size": 39.9}, "HSE06-D3 against RPA+rSE": {"on_each_member's_sign": {"agree": 4, "disagree": 0}, "on_each_pair's_order": {"agree": 5, "disagree": 1}, "mean_difference": -0.09, "mean_absolute_difference_as_percent_of_the_mean_size": 5.8, "mean_absolute_difference_in_changes_between_members_as_percent_of_their_mean_size": 17.2}, "ωB97M-V against RPA+rSE": {"on_each_member's_sign": {"agree": 4, "disagree": 0}, "on_each_pair's_order": {"agree": 4, "disagree": 1, "too_close_to_tell": 1}, "mean_difference": -0.04, "mean_absolute_difference_as_percent_of_the_mean_size": 5.1, "mean_absolute_difference_in_changes_between_members_as_percent_of_their_mean_size": 23.1}}}]}